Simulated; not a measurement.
{"property": "local vibrational modes of a defect", "host": "α-Al₂O₃", "formula": "Al2O3", "defect": "C on a site of Al paired with F on a site of O", "symbol": "C_Al–F_O", "charge": "+2", "space_group_of_the_host": "R-3c", "series": ["Local modes of C on a site of Al paired with another defect, in α-Al₂O₃", "Local modes of C_Al–F_O in α-Al₂O₃, by charge", "Local modes of C_Al–F_O(+2) across hosts"], "method": "Every value is calculated by DFT, and not measured, in the plane-wave PAW program VASP 6.6.1, and is in the meta-GGA r²SCAN unless it's under another method's name. The cell has 80 sites, on the lattice of r²SCAN in our DFT code, with one mean-value k-point, a cutoff of 500 eV and the PAW files Al, C_GW_new, F_GW_new and O_GW_new. Its charge has a uniform background, and its forces no correction for that. Each run began with a rough one in PBEsol, from neutral atoms, whose mismatch in charge can set off a BRMIX warning there. The form and spin that it starts from were the lowest at this charge in HSE06, in a search of many sites, shapes and spins in our DFT code, on an earlier build, in which this charge is stable for some Fermi levels. That leaves out states whose carrier spreads into the host's bands. Such a search misses a lower form in about 4% of cases. r²SCAN relaxed that start, and moved each light atom (C#1 and F#2) by ±0.02 Å along three axes. The other force constants began as the perfect supercell's in r²SCAN, with guessed springs for new bonds. Those that a local mode needs were then calculated, by further moves along it, until at least 95% of it lay along calculated moves. That analysis is by our own code. To compare methods, the screened hybrid HSE06 and the GGAs PBEsol and RPBE were each set to relax the defect in that cell, and to move it there along the highest of those modes, up to three (only the highest of a degenerate set), allowing for a small change in their shape. All keep that one lattice. Each method's own would change its values. There is no dispersion term, spin–orbit coupling, temperature or zero-point expansion of the lattice.", "lab_check": "For modes of heavier atoms, r²SCAN passed a check against 45 measured lines in semiconductors, with none in an oxide. It found no mode for one. Its harmonic values of the rest were 2.0% off on average and 9% at worst, and its changes between defects in one host were 8% off, with the right sign in 269 of the 270 that were over 3%. HSE06 was about 2% off, and PBEsol and RPBE 3 to 4% too low. Over both H and heavier atoms, 45 isotope shifts were 4.6% off. Most of the measured lines were read in abstracts, reviews and tables, and no mode in a gap of the host's bands was among them.", "known_error": "In 95 defects in oxides, nitrides and other crystals with wide gaps, a cell of about twice this size changed local modes by 0.5% on average and 2.6% at most, but for one that relaxed otherwise. A 2×2×2 k-mesh changed those of about 120 defects by 0.2% on average and 3% at most. Harder PAW files at 950 eV changed 115 defects' modes by 0.5% on average and 7% at most. Moving every atom changed three defects' by at most 0.2%. A mode near a band's edge can count as local in one cell and not in another, and one can be missed if it's weakly localised, above all in a gap, or if it lies mostly on a displaced neighbour. Under 1,000 cm⁻¹ HSE06's values, which come from its forces, are now and then rough. ", "definitions": "A local mode here lies outside the perfect crystal's phonon bands (over 1% above their top, or in a gap and 2.5% clear of them), and has at least 30% of its kinetic energy on the light atoms and their neighbours. The defect's other atoms may have modes of their own, which are given apart, and only where they were calculated and lie over 2% above the bands. The point group is that of the atoms within about 3 Å of the defect, to 0.05 Å. Modes that it makes degenerate are given as one, at their mean, since the cell's shape and its k-points can split them, and can lower the point group too. Wavenumbers are harmonic unless they're called anharmonic, and are for each element's commonest isotope. Whether a mode shows in infrared absorption or Raman scattering isn't calculated. A light atom's force constants and own wavenumbers are with every other atom held, along its three principal axes, and aren't lines of a spectrum. Its quartiles are those of the wavenumbers among which its kinetic energy along that axis is shared once all atoms move. Inside the host's bands these are rough, since they rest mostly on the perfect crystal's force constants, and are no sharp lines. A small v is a vacancy.", "structure_in_r²SCAN": {"shape": "One C lies 0.83 Å from a 6-fold site of Al, with 3 O at 1.30 Å. One F lies on a 4-fold site of O, with 3 Al at 1.85 to 2.12 Å. Those two atoms are 2.75 Å apart.", "point_group": "C1", "atoms_Å": {"C#1": "0.000 0.000 0.000", "F#2": "-0.798 1.404 -2.224", "O#3": "0.653 -1.118 0.042", "O#4": "-1.299 0.000 0.005", "O#5": "0.638 1.136 0.006", "Al#6": "-0.047 2.827 -1.309", "Al#7": "-2.471 1.383 -3.064", "Al#8": "0.053 -0.111 -3.433"}, "largest_force_left_eV/Å": 0.009}, "electrons_in_r²SCAN": {"net_spin_μB": 0, "least_gap_within_one_spin_at_the_k_point_eV": 4.34, "energies_of_other_net_spins_above_it_unrelaxed_eV": {"2 μB": 4.94}}, "top_of_the_host's_phonon_bands_in_r²SCAN": "877 cm⁻¹, from the force constants of a perfect cell of 190 sites. Those lack the long-range field of the longest longitudinal optical waves, which may lie higher, or in a gap. Without that field a gap among the optical bands can also close, and a mode in it then isn't listed.", "local_modes": [{"r²SCAN_wavenumber_cm⁻¹": 1409, "degeneracy": 1, "lies": "61% above the host's phonon bands", "shares_of_its_kinetic_energy": {"C#1": 0.75, "O#3": 0.13, "O#4": 0.07}, "moves_for_a_longest_of_1": {"C#1": "-0.71 0.70 -0.03", "O#3": "0.19 -0.31 0.01", "O#4": "0.26 -0.07 0.00", "O#5": "0.03 -0.11 0.01"}, "changes_of_bonds_with_those_moves": {"C#1–O#3": 1.33, "C#1–O#4": -0.98, "C#1–O#5": -0.34}, "direction_of_C#1's_move": "89° from the c axis", "isotopes_in_r²SCAN": [{"change": "¹³C in place of ¹²C at C#1", "wavenumber_cm⁻¹": 1368, "shift_cm⁻¹": -41.4}], "by_method_cm⁻¹": {"r²SCAN": 1409, "HSE06": 1452, "PBEsol": 1401, "RPBE": 1386}, "methods'_range_as_%_of_their_mean": 4.6}, {"r²SCAN_wavenumber_cm⁻¹": 1386, "degeneracy": 1, "lies": "58% above the host's phonon bands", "shares_of_its_kinetic_energy": {"C#1": 0.75, "O#5": 0.12, "O#4": 0.08, "O#3": 0.02}, "moves_for_a_longest_of_1": {"C#1": "-0.70 -0.72 0.01", "O#3": "0.02 0.15 -0.01", "O#4": "0.27 0.06 0.00", "O#5": "0.20 0.28 0.00"}, "changes_of_bonds_with_those_moves": {"C#1–O#3": -0.38, "C#1–O#4": -0.97, "C#1–O#5": 1.31}, "direction_of_C#1's_move": "90° from the c axis", "isotopes_in_r²SCAN": [{"change": "¹³C in place of ¹²C at C#1", "wavenumber_cm⁻¹": 1345, "shift_cm⁻¹": -40.6}], "by_method_cm⁻¹": {"r²SCAN": 1386, "HSE06": 1430, "PBEsol": 1376, "RPBE": 1362}, "methods'_range_as_%_of_their_mean": 4.9}, {"r²SCAN_wavenumber_cm⁻¹": 1043, "degeneracy": 1, "lies": "19% above the host's phonon bands", "motion": "It's mostly a motion of other atoms, with under a tenth of its kinetic energy on C#1 and F#2.", "shares_of_its_kinetic_energy": {"O#5": 0.34, "O#4": 0.33, "O#3": 0.32}, "moves_for_a_longest_of_1": {"C#1": "-0.02 -0.04 -0.05", "O#3": "0.49 -0.85 0.06", "O#4": "-0.99 0.03 0.03", "O#5": "0.51 0.86 0.02"}, "changes_of_bonds_with_those_moves": {"C#1–O#3": 0.96, "C#1–O#4": 0.98, "C#1–O#5": 1.04}, "by_method_cm⁻¹": {"r²SCAN": 1043, "HSE06": 1074, "PBEsol": 1030, "RPBE": 1024}, "methods'_range_as_%_of_their_mean": 4.8}], "light_atoms_in_r²SCAN": [{"atom": "C#1", "neighbours_Å": {"O#3": 1.295, "O#4": 1.299, "O#5": 1.303}, "principal_axes": [{"axis": "-0.70 0.72 -0.03", "force_constant_eV/Å²": 68.0, "own_wavenumber_cm⁻¹": 1242, "quartiles_cm⁻¹": [1410, 1410, 1410]}, {"axis": "0.72 0.70 -0.01", "force_constant_eV/Å²": 65.7, "own_wavenumber_cm⁻¹": 1220, "quartiles_cm⁻¹": [1040, 1390, 1390]}, {"axis": "-0.02 0.03 1.00", "force_constant_eV/Å²": 23.4, "own_wavenumber_cm⁻¹": 729, "quartiles_cm⁻¹": [610, 830, 830]}]}, {"atom": "F#2", "neighbours_Å": {"Al#6": 1.851, "Al#7": 1.872, "Al#8": 2.116}, "principal_axes": [{"axis": "-0.68 -0.39 -0.63", "force_constant_eV/Å²": 15.4, "own_wavenumber_cm⁻¹": 470, "quartiles_cm⁻¹": [420, 470, 500]}, {"axis": "0.47 -0.88 0.04", "force_constant_eV/Å²": 9.39, "own_wavenumber_cm⁻¹": 367, "quartiles_cm⁻¹": [290, 330, 400]}, {"axis": "-0.57 -0.27 0.78", "force_constant_eV/Å²": 6.59, "own_wavenumber_cm⁻¹": 307, "quartiles_cm⁻¹": [260, 290, 290]}]}], "bonds_by_method_Å": {"mean from C#1 to O#3, O#4 and O#5": {"r²SCAN": 1.299, "HSE06": 1.292, "PBEsol": 1.303, "RPBE": 1.307}, "mean from F#2 to Al#6 and Al#7": {"r²SCAN": 1.862, "HSE06": 1.862, "PBEsol": 1.865, "RPBE": 1.868}}, "host_crystal": {"primitive_cell_Å": ["-4.7596 0.0000 0.0000", "2.3798 -4.1219 0.0000", "-2.3798 1.3740 4.3321"], "supercell_matrices": {"80 sites": [[-2, -2, 0], [-2, 0, 0], [0, 0, -2]]}}, "run_times": ["r²SCAN relaxation, force constants and local modes, in VASP, in the small cell (80 atoms): 1,775 s on 16 vCPUs (AMD EPYC).", "HSE06 relaxation and displacements, in VASP, in the small cell (80 atoms): 2,826 s on 16 vCPUs (AMD EPYC).", "PBEsol relaxation and displacements, in VASP, in the small cell (80 atoms): 278 s on 16 vCPUs (AMD EPYC).", "RPBE relaxation and displacements, in VASP, in the small cell (80 atoms): 396 s on 16 vCPUs (AMD EPYC).", "r²SCAN single point at another spin, in VASP, in the small cell (80 atoms): 182 s on 16 vCPUs (AMD EPYC)."]}